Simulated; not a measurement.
{"series": "Competing phases: a (hkl) superlattice of rock-salt MgO and ZnO, with 3 and 1 planes of cations in turn, stress-free", "what_changes": "the layers' plane", "about": "These values are gathered from the members' own records, and the series may have further members that aren't given here. A pair of members is compared in the methods that have both. The methods disagree on it if two put it in opposite orders, each by more than any stated margin, and it's otherwise too close to tell if one is within that margin. Signs are counted likewise. A percentage is null where the mean size is within the margin. Agreement between methods doesn't show that they're right.", "quantities": [{"quantity": "its energy over the compounds into which it could split, in meV per formula unit", "methods_and_checks": ["DFT in VASP at 0 K, in small ordered cells, from structures that the learned potential PET-MAD proposed. Each functional has its own relaxations, but for HSE06, which is on the r²SCAN+rVV10 structures. For such cells it has no check against measurements."], "members": [{"member": "(001)", "r²SCAN+rVV10": 35.9, "PBEsol": 48.6, "LDA": 46.5, "HSE06": 64.0}, {"member": "(110)", "r²SCAN+rVV10": 34.3, "PBEsol": 46.7, "LDA": 44.5, "HSE06": 61.9}, {"member": "(111)", "r²SCAN+rVV10": 38.0, "PBEsol": 53.4, "LDA": 51.5, "HSE06": 65.6}], "agreement": {"margin": 1.5, "all methods": {"on_each_member's_sign": {"agree": 3, "disagree": 0}, "on_each_pair's_order": {"agree": 3, "disagree": 0}}, "PBEsol against r²SCAN+rVV10": {"on_each_member's_sign": {"agree": 3, "disagree": 0}, "on_each_pair's_order": {"agree": 3, "disagree": 0}, "mean_difference": 13.5, "mean_absolute_difference_as_percent_of_the_mean_size": 37.4, "mean_absolute_difference_in_changes_between_members_as_percent_of_their_mean_size": 81.1}, "LDA against r²SCAN+rVV10": {"on_each_member's_sign": {"agree": 3, "disagree": 0}, "on_each_pair's_order": {"agree": 3, "disagree": 0}, "mean_difference": 11.4, "mean_absolute_difference_as_percent_of_the_mean_size": 31.7, "mean_absolute_difference_in_changes_between_members_as_percent_of_their_mean_size": 89.2}, "HSE06 against r²SCAN+rVV10": {"on_each_member's_sign": {"agree": 3, "disagree": 0}, "on_each_pair's_order": {"agree": 3, "disagree": 0}, "mean_difference": 27.8, "mean_absolute_difference_as_percent_of_the_mean_size": 77.0, "mean_absolute_difference_in_changes_between_members_as_percent_of_their_mean_size": 13.5}}}]}